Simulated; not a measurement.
{"reaction": "Ni(acac)2 + SiHCl3 → Ni(SiCl3)(acac) + Hacac", "what": "Silylation in the gas: the SiCl3 of SiHCl3 takes the place of acac on Ni, and that leaves with its H.", "abbreviations": {"Hacac": "acetylacetone (enol), C5H8O2", "acac": "acetylacetonate, C5H7O2"}, "about": "One reaction of two uncharged molecules in the gas. The first is a precursor for atomic layer or chemical vapour deposition, a fragment of one or the product of its earlier exchanges, and the other a co-reactant, etchant, by-product or radical that it may meet. Such reactions run where doses overlap, and are only analogues of those on a surface. The reaction was listed by rule, so the same pair may react faster in another way, and its molecules may never have been made. Each is taken as a monomer, though some, such as BH3 and many of Al's, dimerise. Formulas show which atoms are joined, and no multiple bonds.", "method": {"program": "PySCF 2.15.1, in Gaussian basis sets with density fitting. Elements beyond Kr have scalar-relativistic core potentials, and lighter ones no relativity.", "search": "The learned potential OrbMol-v2 searched each molecule's shapes, conformers and spins. It sought the path from random guesses with the bonds half made, and by drawing the free molecules together, and followed each saddle down on both sides. Isomers of one complex are taken to interconvert freely.", "structures": "The lowest few forms of each molecule and the lowest path's saddles were relaxed in ωB97X-D3(BJ), in def2-TZVP with def2-SVP on C and H. So were that path's intermediates, and the reactants' complex and the deepest one where the potential binds them by over 34 kJ/mol, in one whole spin. That functional also gave the harmonic vibrations (by finite differences), the dipoles, the Mayer bond orders and the Hirshfeld charges, whose free atoms are spherical, spin-restricted Hartree–Fock ones. A structure that is marked as repeated is ωB97X-V's instead, as are its vibrations.", "energies": "Single points on those structures in def2-TZVPD, with no counterpoise correction. ωB97M-V is the main method, and each molecule has the spin that is lowest in it. Open shells are unrestricted, and so is a singlet saddle, pair's complex or molecule with a partly filled d shell, where ωB97X-D3(BJ) finds that lower. Those states were tested for stability only in that functional, from which the others start. The d⁰ molecules of Cr, Ru and Os were tested too, unless a doubt says otherwise, but are taken as open shells only where all four functionals prefer that by 8 kJ/mol or more, since exact exchange favours it. Other singlet molecules are restricted and untested. r²SCAN has no exact exchange, and usually puts barriers too low. Spin–orbit coupling is left out, but for the levels of free O, OH and halogen atoms, which are from separate first-order PBE0 runs in our DFT code.", "thermal_terms": "Ideal gases at 1 bar, of rigid rotors with unscaled harmonic vibrations, each in one conformer. The entropy of modes under about 100 cm⁻¹ is damped by Grimme's formula. All the methods share these terms."}, "known_errors": ["Against measurements on small molecules, ωB97M-V missed three of our five marks. Its reaction enthalpies are off by 7 kJ/mol on average (8%) in 27 cases with no transition metal, which passed, and by 20 (24%) in 14 with one, which missed. Its 16 rates of abstraction are off threefold on average, which passed. Its 12 other rates are off twentyfold, and their changes between like cases by 106%, which missed. The worst are its only two of transition metals: Ti(NMe2)4 with NH3 is ten million times too slow, for no known reason, and Fe(CO)4 with H2, which changes spin, 20,000 times too fast. Its 20 activation energies are off by 7 kJ/mol (42%), which missed. In that order CCSD(T), which lacks that Ti case, is off by 6%, 16%, elevenfold, eightfold and 21%. Four more cases have no calculated rate. Nearly all the rates are of silanes and germanes, and none is of Mo, W, Ru, Rh or Ir, nor of an exchange between centres, a silylation, an addition to an oxo or a transfer of O.", "In 47 random cases with a rate, most of them small, a separate search from other random starts gave one over ten times higher in 1 (2%), by 300,000 times, and over ten times lower in 2.", "DFT refines only the potential's lowest saddle for a stage, unless that fails. "], "molecules": {"Ni(acac)2": {"spin": "triplet", "other_spins_over_it_kJ_mol": {"singlet": {"ωB97M-V": 2.5, "PW6B95-D3(BJ)": -3.7, "PBE0-D3(BJ)": 3.9, "r²SCAN-D4": -16.6}}, "reacting_bonds": ["Ni–O 1.93 Å, order 0.53; summed over that group's 2 donor atoms, 1.03"], "charges_e": ["Ni +0.42"], "dipole_D": 0.79, "symmetry_number": 2}, "SiHCl3": {"spin": "singlet", "reacting_bonds": ["H–Si 1.47 Å, order 0.94"], "dipole_D": 0.83, "symmetry_number": 3}, "Ni(SiCl3)(acac)": {"spin": "triplet", "other_spins_over_it_kJ_mol": {"singlet": {"ωB97M-V": 3.2, "PW6B95-D3(BJ)": -2.9, "PBE0-D3(BJ)": 9.8, "r²SCAN-D4": -17.8}}, "reacting_bonds": ["Ni–Si 2.29 Å, order 0.94"], "charges_e": ["Ni +0.32"], "dipole_D": 5.88, "symmetry_number": 1}, "Hacac": {"spin": "singlet", "reacting_bonds": ["H–O 1.01 Å, order 0.86"], "dipole_D": 3.23, "symmetry_number": 1}}, "reaction_enthalpy_at_298_K_kJ_mol": {"ωB97M-V": 129.2, "PW6B95-D3(BJ)": 123.3, "PBE0-D3(BJ)": 112.1, "r²SCAN-D4": 116.1, "range": "17.1 kJ/mol, 14% of their mean size", "signs": "agree"}, "of_which_zero_point_kJ_mol": 5.2, "reaction_entropy_at_298_K_J_mol_K": 23.9, "ωB97M-V_reaction_free_energy_at_1_bar_kJ_mol": {"100 °C": 120.6, "200 °C": 118.9, "300 °C": 117.2, "400 °C": 115.7}, "paths": [{"whole_spin": "triplet", "tries": 216, "path": "The lowest found, which DFT didn't confirm whole, so it has no rate. A lower one may exist.", "stages": [{"no_saddle_in_DFT": "The potential has one between the reactants' complex and an intermediate. Its run crashed, or ran out of time or memory."}, {"repeated": "So it was repeated in ωB97X-V, which gave any structure and vibrations here. ", "saddle_between": "an intermediate that of the reacting bonds has only the old Ni–O and the new H–O and the products' complex, by descents on the potential, whose saddle is like this one", "imaginary_mode_cm-1": "61i", "enthalpy_over_the_free_reactants_at_298_K_kJ_mol": {"ωB97M-V": 109.7, "PW6B95-D3(BJ)": 112.4, "PBE0-D3(BJ)": 111.2, "r²SCAN-D4": 116.4, "range": "6.7 kJ/mol, 6% of their mean size", "signs": "agree"}, "of_which_zero_point_kJ_mol": 5.1, "entropy_at_298_K_J_mol_K": -181.4, "parting": ["Ni–O 2.01 Å, order 0.39; summed over that group's 2 donor atoms, 0.64", "H–Si 2.41 Å, order 0.17"], "forming": ["Ni–Si 3.01 Å, order 0.15", "H–O 0.99 Å, order 0.84"], "other_bonds_between_the_two": ["Ni–Cl 2.45 Å, order 0.42"], "charge_on_the_first_reactants_atoms_e": 0.28, "spin_on_them": 1.93, "structure_Å": "Ni 0.00 0.00 0.00; C -1.46 3.53 2.01; H -1.28 3.75 3.08; H -0.82 4.17 1.38; H -2.52 3.75 1.81; C -1.18 2.08 1.73; O -0.39 1.80 0.82; C -1.91 1.10 2.54; H -2.72 1.48 3.16; C -1.68 -0.23 2.56; C -2.51 -1.23 3.30; H -1.89 -1.81 3.99; H -2.97 -1.93 2.58; H -3.32 -0.73 3.86; O -0.60 -0.74 1.92; C 1.88 0.92 -3.66; H 1.37 1.88 -3.83; H 2.93 0.99 -3.97; H 1.36 0.16 -4.27; C 1.73 0.54 -2.21; O 0.53 0.48 -1.79; C 2.88 0.27 -1.43; H 3.85 0.36 -1.92; C 2.86 -0.14 -0.09; C 4.15 -0.44 0.62; H 4.14 -1.48 0.97; H 5.03 -0.28 -0.02; H 4.23 0.20 1.51; O 1.81 -0.30 0.62; Cl -1.24 -3.24 -2.40; Si -1.47 -2.59 -0.43; H -0.70 -1.70 1.68; Cl -2.27 -0.51 -0.78; Cl -3.29 -3.51 0.14"}], "lowest_complexes_found": [{"what": "the reactants' complex", "enthalpy_over_the_free_reactants_at_298_K_kJ_mol": {"ωB97M-V": -31.1, "PW6B95-D3(BJ)": -30.2, "PBE0-D3(BJ)": -27.3, "r²SCAN-D4": -28.1, "range": "3.8 kJ/mol, 13% of their mean size", "signs": "agree"}, "entropy_at_298_K_J_mol_K": -172.2, "parting": ["Ni–O 1.94 Å, order 0.47; summed over that group's 2 donor atoms, 0.98", "H–Si 1.46 Å, order 0.94"], "forming": ["Ni–Si 3.59 Å, order 0.00", "H–O 2.58 Å, order 0.00"], "other_bonds_between_the_two": ["Ni–Cl 2.81 Å, order 0.15"], "charge_on_the_first_reactants_atoms_e": -0.04, "spin_on_them": 1.98}, {"what": "an intermediate that of the reacting bonds has only the old Ni–O and the new H–O", "enthalpy_over_the_free_reactants_at_298_K_kJ_mol": {"ωB97M-V": 90.4, "PW6B95-D3(BJ)": 96.6, "PBE0-D3(BJ)": 103.3, "r²SCAN-D4": 110.7, "range": "20.3 kJ/mol, 20% of their mean size", "signs": "agree"}, "entropy_at_298_K_J_mol_K": -168.9, "parting": ["Ni–O 2.05 Å, order 0.34; summed over that group's 2 donor atoms, 0.54", "H–Si 2.75 Å, order 0.03"], "forming": ["Ni–Si 3.27 Å, order 0.04", "H–O 0.97 Å, order 0.91"], "other_bonds_between_the_two": ["Ni–Cl 2.47 Å, order 0.37", "Ni–Cl 2.47 Å, order 0.38"], "charge_on_the_first_reactants_atoms_e": 0.2, "spin_on_them": 1.92}]}], "doubts": ["Some of these results are doubtful; see the notes after them."], "notes_on_the_results": {"doubts": ["Ni(acac)2 is lower as a singlet in PW6B95-D3(BJ) (4 kJ/mol) and r²SCAN-D4 (17 kJ/mol), but every method's values are for the triplet.", "Ni(SiCl3)(acac) is lower as a singlet in PW6B95-D3(BJ) (3 kJ/mol) and r²SCAN-D4 (18 kJ/mol), but every method's values are for the triplet."]}, "run_times": ["search over shapes, conformers and spins, with the learned potential OrbMol-v2 (29 atoms): 203 s on 16 vCPUs (AMD EPYC).", "ωB97X-D3(BJ) relaxations and vibrations, and single points in four functionals, in PySCF, 2 runs (19 to 29 atoms): 9,470 to 10,595 s each on 16 vCPUs (AMD EPYC, Intel Xeon).", "search over shapes, conformers and spins, with the learned potential OrbMol-v2, 3 runs (5 to 19 atoms): 15 to 115 s each on 4 vCPUs (AMD EPYC).", "ωB97X-D3(BJ) relaxations and vibrations, and single points in four functionals, in PySCF, 2 runs (5 to 15 atoms): 83 to 399 s each on 8 vCPUs (AMD EPYC, Intel Xeon).", "search for a reaction's path, with the learned potential OrbMol-v2, 2 runs (34 atoms): 1,502 to 3,287 s each on 16 vCPUs (AMD EPYC, Intel Xeon).", "a saddle search in PySCF, with no result as it passed its time limit: 60,004 s on 32 vCPUs (AMD EPYC).", "a saddle search in PySCF, with no result as it passed its time limit: 60,004 s on 60 vCPUs (AMD EPYC).", "ωB97X-D3(BJ) saddle search and vibrations, and single points in four functionals, in PySCF (34 atoms): 15,865 s on 32 vCPUs (AMD EPYC).", "ωB97X-V saddle search and vibrations, and single points in four functionals, in PySCF (34 atoms): 26,681 s on 32 vCPUs (AMD EPYC).", "ωB97X-D3(BJ) relaxation of a complex, its vibrations, and single points in four functionals, in PySCF, 2 runs (34 atoms): 24,177 to 26,513 s each on 32 vCPUs (AMD EPYC)."]}